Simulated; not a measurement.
{"film": "amorphous InGaZnO₄ of low density (5.53 g/cm³)", "defect": "an added O₂ molecule", "series": "O₂ molecules in amorphous InGaZnO₄ of low density (5.53 g/cm³), from site to site", "method": "Plane-wave PAW DFT in our DFT code, at the one k-point (¼, ¼, ¼) and at the film's own fixed lattice. r²SCAN found the structures, with the middle of a smooth cutoff at 330 eV in the searches and then at 540 eV. HSE06, DD-PBE0 and HISS are single points at those structures, at 510 eV. DD-PBE0 has 1/ε∞ = 0.292 of exact exchange, by the film's calculated ε∞, and HISS is a double range-separated hybrid. An even number of electrons was relaxed without spin, and then tested for a lower magnetic state in r²SCAN, but not in the hybrids. \"HSE06, relaxed\" is no single point, but has each structure converged again in HSE06. At each charge DFT relaxed starting structures about the site. Where a first round of those gave a form of the wanted sort, with an even number of electrons, a learned potential proposed more. The lowest form of that sort was taken, which needn't be the lowest in the cell. Where hops were searched, it then settled, step by step, into any lower minimum that it reaches with its charge kept, either over less than 0.2 eV or, if that minimum is no hop away, by a way no higher than its lowest hop. The film wasn't annealed about it. The two added O stay bonded: as a molecule at 0, a superoxide at −1 and a peroxide at −2. Unlike other even forms, the molecule was relaxed with spin, as a triplet, and has to keep at least 1.4 of its spin of 2 on its own atoms. Two separate added O may lie lower, and so may the charge −4, as two oxide ions. The first starts lay within about 3.5 Å of the chosen O, and were followed wherever they relaxed to. No dispersion correction was added, which would lower a molecule's energy in the film. Its turning and rattling are treated as harmonic vibrations, which is crude in a wide void. A hop moves the defect by over 1.5 Å, or changes which anions are bonded to each other. It keeps its charge all the way, and in r²SCAN has a barrier back of at least 0.15 eV. Ways on which the charge leaves for a band weren't aimed at, and don't count. A hop may only cross the void that it's in, and leaving that can take several times as much, so the lowest doesn't show how mobile it is. It starts beside its cell's widest void, so the barriers to leaving that are probably higher than those between narrower places. Only the triplet's moves to other voids were aimed at, and at most sites only to those in which the molecule has at least 1.6 of its spin. That shuts out narrow voids, and any where it shares its spin with the film's O. A way counts if it keeps 1.4 at every minimum, though it may have less at a saddle. Splitting, or bonding to the film's O as a singlet, may be easier. A hop's barrier is r²SCAN's highest saddle over the start, with no zero-point energy or correction for images. Where it has several, those within 0.1 eV of that one were tested too, and some lower ones, as where its prefactor is large. Its rate adds the waiting time over any of them that lengthens the wait by a quarter or more in some method. An untested one may still be the slowest. A rate is along that one way, and counts no time in any minimum but the start. A hop's end may fall further. A single hop may be undone, so these aren't the activation energies of diffusion. Climbing-image nudged elastic bands (NEBs) ran towards the likeliest neighbouring minima. A saddle was sought at each hump, and any that converged was relaxed down both sides, until saddles, or NEBs with no hump, joined the two ends, or a few rounds had run. The lowest hops found are given, with each sort of end in turn. Rates are from harmonic transition-state theory with quantum modes and no thermal expansion, times Skodje and Truhlar's tunnelling factor for a parabolic barrier. A prefactor is one saddle's rate divided by exp(−barrier/kT), so it includes the zero-point energy, which the barrier leaves out. Every method's rate has r²SCAN's prefactor, in which any other mode within 15 cm⁻¹ of zero counts as 15. The modes are the whole cell's, at the lower cutoff. Structures and charges are r²SCAN's. A way that was still unjoined after a few rounds of NEBs was dropped, unless those put it under every joined hop, in which case more were run. In, Ga and Zn count as bonded to O, F or N within 2.65, 2.35 and 2.5 Å, and to Cl within 0.35 more. Two anions are bonded within 2.1 Å, or 2.3 with Cl. A metal's count of O leaves out an added O₂. Its bond to O is broken or made if it passes that length by 0.15 Å on both sides.", "film's_making": "The film is modelled by 8 cubic, periodic and stoichiometric cells of 168 atoms, with no surface and no hydrogen of their own. A learned potential cooled each from a melt, at 10 K/ps from 1,900 to 700 K, in a swollen box that it then released, which left it less dense, with wider voids. r²SCAN relaxed the cells to zero pressure, though a cube keeps a shear stress of about 1 GPa, and aged them: it put a vacancy (neutral, and +2) or a proton at each O, or a hydride beside each metal atom, relaxed, undid that and relaxed again, and kept any form that was over 0.04 eV lower with no O–O or metal–metal bond. A wider search can still find lower ones. A sputtered or ALD film isn't made so, and its structure may differ.", "known_errors": "At 14 sites of seven such defects in two compositions, r²SCAN's search was repeated with about twice the starts and paths. Two, of F and Cl in an O's place, found lower starts and hadn't ended. Of the others' 14 lowest barriers, eight stayed within 0.05 eV, and six fell, by 3 to 23%, so a lower hop is often missed. Converged again in cells four times as large, in r²SCAN at the lower cutoff, 13 barriers moved by 0.06 eV (root mean square; 4% of their mean), and one of them by about 20%. Another, which moves 26 atoms, didn't converge there. At the same structures, 94 r²SCAN barriers, none of them O₂'s, differed in VASP by 0.05 eV (root mean square; 4% of their mean), and the oxide ion's by 9%. Against the RPA at the same structures, 131 barriers of F, Cl, N₂ and the oxide ion differed by 8% in r²SCAN, 4% in HSE06, 5% in DD-PBE0 and 14% in HISS (root mean squares, over their mean of 1.3 eV). These defects' prefactors weren't tested, and nor was the harmonic approximation.", "lab_check": "We know of no measured barrier or rate that is surely this defect's, so these values are unchecked.", "cell": {"atoms": "In24 Ga24 Zn24 O96", "side_Å": 13.14, "film's_density_g/cm³": 5.53}, "site": "cell 7, site 113, an O that was chosen beside its cell's widest void", "charges": [{"charge": "0", "start": {"it_is": "a triplet O₂ molecule", "bonds": ["O–O at 1.212 Å"], "its_anions": [{"atom": "O", "its_metals_(and_how_many_O_each_has)": "none", "Bader_charge_e": -0.1, "spin": 0.87}, {"atom": "O", "its_metals_(and_how_many_O_each_has)": "none", "Bader_charge_e": 0.0, "spin": 0.98}]}, "other_charges'_lowest_forms,_with_electrons_at_the_conduction_edge": {"−1": {"away_Å": 5.2, "over_this_start,_with_that_move_but_no_barrier_eV": {"r²SCAN": -0.29, "HSE06": -0.51, "DD-PBE0": -1.0, "HISS": -1.07, "HSE06, relaxed": -0.53}}, "−2": {"away_Å": 3.0, "over_this_start,_with_that_move_but_no_barrier_eV": {"r²SCAN": -0.67, "HSE06": -0.95, "DD-PBE0": -1.82, "HISS": -1.57, "HSE06, relaxed": -1.02}}}, "search": "24 relaxations at neighbouring places, 13 NEBs and 15 saddles, some of which may be the same", "hops": [{"hop": "O₂ moves to another place", "its_move_Å": 5.35, "saddles_on_the_way": 2, "film's_change": {"furthest_move": "O by 5.66 Å", "move_over_0.5_Å": "3 O and 1 Zn", "bonds_broken": "1 Ga–O and 1 Zn–O", "bonds_made": "1 In–O and 1 Zn–O"}, "saddle": {"its_unstable_mode_moves_most": "O", "bonds": ["O–O at 1.236 Å"], "its_anions": [{"atom": "O", "its_metals_(and_how_many_O_each_has)": "none", "Bader_charge_e": -0.08, "spin": 0.89}, {"atom": "O", "its_metals_(and_how_many_O_each_has)": "Zn at 2.45 Å (4 O)", "Bader_charge_e": -0.16, "spin": 0.8}], "atoms_within_3.5_Å_of_the_moving_O_xyz": "O 0.00 0.00 0.00; O -0.94 -0.43 -0.68; O -1.23 -0.44 2.05; O 0.80 0.52 -2.26; Zn -0.70 1.78 -1.71; Ga -0.64 -2.04 1.44; O 0.12 -2.60 -0.17; O -1.96 1.84 -0.14; Ga -2.46 0.52 1.14; Zn 2.07 1.53 -1.15; Ga 1.49 -1.18 -2.12; O 2.82 -1.10 -0.78; O 2.52 0.20 2.18; O 0.99 -2.45 2.15; In 2.69 -1.77 1.16; O 2.27 2.61 0.44", "imaginary_wavenumber_cm⁻¹": 103}, "end": {"it_is": "a triplet O₂ molecule", "bonds": ["O–O at 1.228 Å"], "its_anions": [{"atom": "O", "its_metals_(and_how_many_O_each_has)": "none", "Bader_charge_e": -0.06, "spin": 0.92}, {"atom": "O", "its_metals_(and_how_many_O_each_has)": "In at 2.37 Å (4 O), Zn at 2.44 Å (4 O)", "Bader_charge_e": -0.16, "spin": 0.77}]}, "end_over_the_start_eV": {"r²SCAN": 0.5, "HSE06": 0.64, "DD-PBE0": 0.63, "HISS": 0.54, "HSE06, relaxed": 0.61}, "barrier_eV": {"r²SCAN": 2.3, "HSE06": 2.5, "DD-PBE0": 2.53, "HISS": 2.61, "HSE06, relaxed": 2.49}, "barrier's_range_across_methods": {"eV": 0.32, "percent_of_their_mean": 13}, "zero-point_change_eV": 0.01, "rates": {"100 °C": {"prefactor_THz": 0.27, "log10_of_the_rate_per_second": {"r²SCAN": -19.6, "HSE06": -22.3, "DD-PBE0": -22.8, "HISS": -23.9, "HSE06, relaxed": -22.2}, "range_in_decades": 4.3}, "250 °C": {"prefactor_THz": 0.26, "log10_of_the_rate_per_second": {"r²SCAN": -10.7, "HSE06": -12.7, "DD-PBE0": -13.0, "HISS": -13.8, "HSE06, relaxed": -12.6}, "range_in_decades": 3.1}, "400 °C": {"prefactor_THz": 0.25, "log10_of_the_rate_per_second": {"r²SCAN": -5.8, "HSE06": -7.3, "DD-PBE0": -7.5, "HISS": -8.2, "HSE06, relaxed": -7.2}, "range_in_decades": 2.4}}}], "notes": ["It also shifts to and from a neighbouring place, over less than 0.2 eV and with too low a barrier back to count as a hop.", "r²SCAN's search found a way at about 1.82 eV on which its charge or spin doesn't stay in place, and which isn't counted.", "In r²SCAN, HSE06, DD-PBE0, HISS and relaxed HSE06, another charge's lowest form lies under the top of every hop that was found, so it may sooner change its charge in a film that has free electrons. Doing so in place may take more."]}], "note_on_the_runs": "A run of rough relaxations has up to four, with the time of all and the steps of the longest.", "run_times": ["rough r²SCAN relaxations of a search, in our DFT code, 6 runs (170 atoms): 738 to 2,897 s each on 8 vCPUs (AMD EPYC, AMD EPYC 9755, Intel Xeon).", "rough r²SCAN bands, with their saddles and descents, in our DFT code, 13 runs (170 atoms): 1,377 to 10,944 s each on 8 vCPUs (AMD EPYC, AMD EPYC 9755, Intel Xeon).", "r²SCAN saddle search and single point, in our DFT code (170 atoms): 803 s on 16 vCPUs (Intel Xeon 6975P-C).", "single points in HSE06, DD-PBE0, HISS, with the search for lower states, in our DFT code, 2 runs (170 atoms): 193 to 274 s each on one H100.", "HSE06 saddle search and single point, in our DFT code (170 atoms): 126 s on one H100.", "r²SCAN relaxation and single point, in our DFT code (170 atoms): 433 s on 16 vCPUs (AMD EPYC).", "HSE06 relaxation and single point, in our DFT code (170 atoms): 73 s on one H100.", "the whole cell's rough r²SCAN force constants, by finite differences, in our DFT code, 2 runs (170 atoms): 318 to 354 s each on one H100."]}